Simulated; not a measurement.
{"property": "nucleation of a metal on a surface: a small cluster, flat against heaped", "metal": "Au", "atoms": 2, "substrate": "Ag(111)", "series": ["Au clusters on Ag(111), by the number of atoms", "Clusters of 2 atoms on Ag(111), by the metal", "Clusters of 2 Au atoms, by the substrate"], "slab": "The slab was cut from the bulk crystal, and its lowest 32 atoms are held. Its cell has 64 atoms.", "method": "Plane-wave PAW DFT, with a dipole correction, a 3×3 k-mesh and 0.15 eV of Gaussian smearing, from which the energies are extrapolated to none. r²SCAN+rVV10 (cutoff 450 eV) chose the structures. RPBE (420 eV) and PBEsol (420 eV) relaxed those again wherever they give a value, with no wider search. Each of these has its own lattice constant. In the DFT code each final energy had a search for lower electronic states with collinear spins, which doesn't try every magnetic order. There is no spin–orbit, zero-point or thermal term, and no vibrations were calculated. The free atom is in each method's lowest state, which needn't be the real atom's.", "search": "The learned potentials PET-MAD-S v1.6.0 and PET-OMat-S v1.0.0 (with D3) relaxed 200 random, grown and altered starts, and any that split or came within 4.3 Å of its periodic image was dropped. r²SCAN+rVV10 at 450 eV on a 2×2 k-mesh shifted off Γ began to relax 8 of their low structures, and went on with 5, of which 4 had the full settings. A potential also chose some of the relaxations' steps, but every structure here ends on DFT's own forces (at most 0.06 eV/Å, or 0.08 in the other relaxed methods).", "definitions": "A cluster is heaped if an atom sits on top of others, or stands over 1.2 Å above one and clearly further from the slab, so an upright one counts. Any other is called flat, and can be tilted, puckered or even three-dimensional. Either may be a saddle. One under which a bond of the slab has parted counts apart, as reacted. Reactions, alloying and defects weren't searched for. But for their difference, the energies are of the lower of flat and heaped, and a positive binding is a gain.", "known_errors": "This method missed our own marks against measurements. In r²SCAN+rVV10, dimers' binding on metals had a median error of 47% (0.09 eV; always guessing the measured median gives 34%), too strong in 6 of 14, with the right sign in 10 of 11 changes over 0.1 eV. Lone atoms' binding, nearly all on metals, had a median error of 26% (0.53 eV; always guessing the measured median gives 15%), too strong in 21 of 26, with the right sign in 48 of 62 changes over 0.1 eV. Whether the flat cluster of six is the lower gave the observed wetting in 50 of 59 pairs, and wrongly said 'wets' in 9 and 'does not wet' in 0, while guessing that metals alone are wetted gets 50. No nitride, silica or passivated face was among these. A search of twice the effort from another seed, on 25 random pairs of this sort, ended over 0.1 eV lower for 8 of 129 structures and as much higher for 1 (by at most 1.2 eV, or 11% of that one's binding against free atoms). It found 6 forms that the first hadn't, and missed 3. With a denser mesh (and a metal one layer thicker) or a wider sheet, the binding per atom of 12 clusters of four against free atoms moved by at most 0.09 eV (2%). Heaped less flat moved by at most 0.11 eV (10% of its mean size), but for one case whose new search missed the lowest heap, by 2.0 eV.", "energies_eV": {"heaped less flat, for the whole cluster (positive if flat is lower)": {"r²SCAN+rVV10": 1.38, "RPBE": 0.72, "PBEsol": 1.26}, "binding per atom, against lone adatoms": {"r²SCAN+rVV10": 0.07, "RPBE": 0.01, "PBEsol": 0.08}, "binding of the last atom, against a lone adatom": {"r²SCAN+rVV10": 0.14, "RPBE": 0.01, "PBEsol": 0.16}, "energy per atom over the bulk metal": {"r²SCAN+rVV10": 0.65, "RPBE": 0.32, "PBEsol": 0.67}, "binding per atom, against free atoms": {"r²SCAN+rVV10": 3.17, "RPBE": 2.13, "PBEsol": 3.07}}, "agreement_on_the_sign": {"heaped less flat, for the whole cluster (positive if flat is lower)": "all 3 methods agree", "binding per atom, against lone adatoms": "too close to tell, as a value is within 0.04 eV of zero"}, "structures_in_r²SCAN+rVV10": {"surface_cell_ang": [[11.53, 0.0], [5.77, 9.99]], "flat": {"shape": "a line", "raised_atoms": 0, "distances_between_neighbours_ang": [2.77], "each_atom's_nearest_in_the_slab_ang": ["Ag 2.71, Ag 2.72, Ag 2.73", "Ag 2.71, Ag 2.72, Ag 2.73"], "heights_over_the_clean_slab's_highest_atom_but_H_ang": [2.08, 2.08], "largest_move_of_a_slab_atom_but_H_ang": 0.11, "bader_charge_e": -0.52, "atoms'_Hirshfeld_moments_muB": [0.0, 0.0], "moment_of_the_cell_muB": 0.0, "work_function_eV": 4.59, "binding_within_the_cluster_lifted_off_and_frozen_eV": 2.11, "binding_of_that_frozen_cluster_to_the_slab_eV": 4.23, "distance_to_its_periodic_image_ang": 8.8, "atoms_from_its_middle_ang": ["Au 1.38 0.00 0.00", "Au -1.38 0.00 0.00"], "nearest_slab_atoms_ang": ["Ag -1.46 1.72 -2.09", "Ag 1.46 1.72 -2.09", "Ag 2.94 -0.86 -2.06", "Ag -2.94 -0.86 -2.06", "Ag 0.00 -0.91 -2.17"]}, "heaped": {"shape": "a line", "raised_atoms": 1, "distances_between_neighbours_ang": [2.52], "each_atom's_nearest_in_the_slab_ang": ["Ag 4.91", "Ag 2.70, Ag 2.70, Ag 2.70"], "heights_over_the_clean_slab's_highest_atom_but_H_ang": [4.6, 2.08], "largest_move_of_a_slab_atom_but_H_ang": 0.05, "bader_charge_e": -0.39, "atoms'_Hirshfeld_moments_muB": [0.0, 0.0], "moment_of_the_cell_muB": 0.0, "work_function_eV": 5.1, "binding_within_the_cluster_lifted_off_and_frozen_eV": 2.46, "binding_of_that_frozen_cluster_to_the_slab_eV": 2.5, "distance_to_its_periodic_image_ang": 11.5, "atoms_from_its_middle_ang": ["Au 0.00 -0.01 1.26", "Au 0.00 0.01 -1.26"], "nearest_slab_atoms_ang": ["Ag 0.00 1.71 -3.35", "Ag -1.48 -0.85 -3.35", "Ag 1.48 -0.85 -3.35"]}}, "lone_adatom": {"binding_against_the_free_atom_eV": {"r²SCAN+rVV10": 3.1, "RPBE": 2.13, "PBEsol": 2.98}, "in_r²SCAN+rVV10": {"each_atom's_nearest_in_the_slab_ang": ["Ag 2.69, Ag 2.69, Ag 2.69"], "heights_over_the_clean_slab's_highest_atom_but_H_ang": [2.05], "largest_move_of_a_slab_atom_but_H_ang": 0.07, "bader_charge_e": -0.31, "atoms'_Hirshfeld_moments_muB": [0.0], "moment_of_the_cell_muB": 0.0, "work_function_eV": 4.52}}, "free_atom's_unpaired_electrons": {"r²SCAN+rVV10": 1.0, "RPBE": 1.0, "PBEsol": 1.0}, "bulk_metal_cohesive_energy_eV": {"r²SCAN+rVV10": 3.82, "RPBE": 2.46, "PBEsol": 3.73}, "clean_slab_in_r²SCAN+rVV10": {"work_function_eV": 4.53}, "run_times": ["search for a cluster's structures on the learned potential PET-MAD-S v1.6.0, 2 runs (65 to 66 atoms): 107 to 288 s each on 8 vCPUs (AMD EPYC, Intel Xeon).", "search for a cluster's structures on the learned potential PET-OMat-S v1.0.0, 2 runs (65 to 66 atoms): 69 to 137 s each on 8 vCPUs (AMD EPYC, Intel Xeon).", "r²SCAN+rVV10 points of a first look at a cluster (first steps chosen on PET-MAD-S v1.6.0, corrected to them), in the DFT code, 5 runs (65 to 66 atoms): 86 to 271 s each on 8 vCPUs (AMD EPYC, AMD EPYC 9755, Intel Xeon).", "r²SCAN+rVV10 points of a first look at a cluster (first steps chosen on PET-OMat-S v1.0.0, corrected to them), in the DFT code, 7 runs (65 to 66 atoms): 95 to 240 s each on 8 vCPUs (AMD EPYC, AMD EPYC 9755, Intel Xeon).", "r²SCAN+rVV10 points that relax a cluster, with the search for lower states (first steps chosen on PET-OMat-S v1.0.0, corrected to them), in the DFT code, 5 runs (65 to 66 atoms): 589 to 2,254 s each on 16 vCPUs (AMD EPYC, AMD EPYC 9755, Intel Xeon).", "RPBE points that relax a cluster, with the search for lower states (first steps chosen on PET-OMat-S v1.0.0, corrected to them), in the DFT code, 2 runs (66 atoms): 248 to 442 s each on 16 vCPUs (AMD EPYC, AMD EPYC 9755).", "PBEsol points that relax a cluster, with the search for lower states (first steps chosen on PET-OMat-S v1.0.0, corrected to them), in the DFT code, 2 runs (66 atoms): 471 to 1,409 s each on 16 vCPUs (AMD EPYC, Intel Xeon).", "r²SCAN+rVV10 single points of a cluster lifted off its slab, with the search for lower states, in the DFT code, 2 runs (2 atoms): 35 to 42 s each on 8 vCPUs (AMD EPYC 9755).", "r²SCAN+rVV10 relaxation of a bulk metal in the DFT code, 2 runs (1 atoms): 8 s each on 8 vCPUs (AMD EPYC).", "r²SCAN+rVV10 relaxation of a clean slab (64 atoms): 332 s on 16 vCPUs (AMD EPYC).", "test of whether clusters break a slab's bonds, on the learned potential PET-MAD-S v1.6.0 (68 atoms): 104 s on 4 vCPUs (AMD EPYC).", "test of whether clusters break a slab's bonds, on the learned potential PET-OMat-S v1.0.0 (68 atoms): 60 s on 4 vCPUs (AMD EPYC).", "r²SCAN+rVV10 points that relax a cluster, with the search for lower states (first steps chosen on PET-MAD-S v1.6.0, corrected to them), in the DFT code (65 atoms): 631 s on 16 vCPUs (Intel Xeon 6975P-C).", "RPBE relaxation of a bulk metal in the DFT code, 2 runs (1 atoms): 7 to 8 s each on 8 vCPUs (AMD EPYC).", "RPBE relaxation of a clean slab, 2 runs (64 atoms): 20 to 197 s each on 16 vCPUs (AMD EPYC).", "RPBE points that relax a cluster, with the search for lower states (first steps chosen on PET-MAD-S v1.6.0, corrected to them), in the DFT code (65 atoms): 267 s on 16 vCPUs (AMD EPYC).", "PBEsol relaxation of a bulk metal in the DFT code, 2 runs (1 atoms): 7 to 8 s each on 8 vCPUs (AMD EPYC).", "PBEsol relaxation of a clean slab, 2 runs (64 atoms): 19 to 202 s each on 16 vCPUs (AMD EPYC).", "PBEsol points that relax a cluster, with the search for lower states (first steps chosen on PET-MAD-S v1.6.0, corrected to them), in the DFT code (65 atoms): 366 s on 16 vCPUs (Intel Xeon).", "r²SCAN+rVV10 single point of a clean slab, with the search for lower states, in the DFT code (64 atoms): 331 s on 16 vCPUs (AMD EPYC).", "r²SCAN+rVV10 states of a free atom in the DFT code (1 atoms): 21 s on 8 vCPUs (AMD EPYC).", "RPBE single point of a clean slab, with the search for lower states, in the DFT code (64 atoms): 211 s on 16 vCPUs (AMD EPYC).", "RPBE states of a free atom in the DFT code (1 atoms): 9 s on 8 vCPUs (AMD EPYC).", "PBEsol single point of a clean slab, with the search for lower states, in the DFT code (64 atoms): 175 s on 16 vCPUs (AMD EPYC).", "PBEsol states of a free atom in the DFT code (1 atoms): 10 s on 8 vCPUs (AMD EPYC)."]}